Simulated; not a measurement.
{"formula": "FrCuO", "space_group": "Cmcm", "property": "orbital make-up of the electronic states", "method": {"name": "r²SCAN+rVV10, with Löwdin's projections of the states", "program": "our DFT code", "known_error": "In our tests on 61 crystals, our DFT code and VASP agreed within 0.05 eV on a centre and 1 point on a share nine times in ten, but another choice of orbitals often changes a share by 10 to 60% of itself, and typically moves a centre by 0.1 eV, or by 0.3 for an early metal's d and 0.7 for a metal's p."}, "notes": ["Our DFT code projects the states on free atoms' orbitals, made orthogonal by Löwdin's method, and our own script averages over energy, so counts and shares are approximate.", "A shell's centre is the mean energy of the middle 80% of its filled states, over all its element's atoms, and its marks are the means around their 10% and 90% points. Its count includes its share of the bonds, so a formally empty shell has one too.", "What a shell has below the lowest energy that is counted, as in the 2s bands of N, O and F, is left out, so its count can be short.", "Energies are from the valence-band top, and states are counted down to −12 eV. A shell may have gaps between its marks, so its centre is a mean and needn't be a level. Weight in a distant band can pull a mark far out, and the centre too.", "The shares of the highest filled and the lowest empty state are means over any states that are degenerate with them. Those within 0.3 eV can differ, since a flatter band nearby can outweigh that state.", "The values leave out spin–orbit coupling.", "The remaining notes are on the crystal's structure and ground state.", "Nearly all the compounds of Fr from which the hull is built are copies of like elements' compounds, so a missing competing phase is likelier than usual.", "r²SCAN+rVV10 puts Cu's and Ag's filled d levels too high, so such a compound's gap is typically 0.8 to 1.5 eV too narrow, and can close."], "caution": "Some of these results are doubtful; see the notes after them.", "values": {"filled_shells": {"Cu 3d": {"electrons_per_atom": 9.6, "centre_eV": -2.4, "lower_mark_eV": -4.5, "upper_mark_eV": -1.1}, "O 2p": {"electrons_per_atom": 5.2, "centre_eV": -3.72, "lower_mark_eV": -5.8, "upper_mark_eV": -1.0}}, "shares_within_0.3_eV_of_the_valence_band_top_percent": {"Cu 3d": 63, "O 2p": 23, "the rest": 14}, "shares_within_0.3_eV_of_the_conduction_band_bottom_percent": {"Cu 3d": 11, "O 2p": 8, "the rest": 80}, "shares_of_the_highest_filled_state_percent": {"Cu 3d": 64, "O 2p": 25, "the rest": 11}, "shares_of_the_lowest_empty_state_percent": {"Cu 3d": 14, "O 2p": 5, "the rest": 81}}, "structure": {"cell": {"a": 6.145, "b": 10.33, "c": 4.941}, "sites": [["Fr", "4c", 0, 0.3207, 0.25], ["Cu", "4a", 0, 0, 0], ["O", "4c", 0, 0.8715, 0.25]], "relaxed_in": "r²SCAN+rVV10", "starting_structure": "a guess, made by putting other elements into another crystal's structure, with its cell estimated from like compounds, by learned potentials and a fit to DFT's volumes"}, "ground_state": {"method": "r²SCAN+rVV10", "program": "our DFT code", "energy_above_hull_meV_per_atom": 0, "magnetic_order": "none"}, "notes_on_the_results": {"notes": ["The rest of the states lies in shells that aren't named, such as most elements' outer s, or in no orbital, as between the atoms. At the conduction-band bottom it is so large that the named shells are a poor description. Most metals' empty p shells aren't projected on, so their neighbours' counts and shares take in part of that weight."]}, "run_times": {"this_property": ["Our DFT code, r²SCAN+rVV10 single point with density of states (6 atoms, 5×5×5 k-mesh, 11×11×11 k-mesh for the density of states): 26 s on 16 vCPUs (Intel Xeon)."]}}